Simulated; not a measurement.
{"series": "Ga in conducting carbides, between the sites", "what_changes": "the host", "about": "These values are gathered from the members' own records, and the series may have further members that aren't given here. A pair of members is compared in the methods that have both. The methods disagree on it if two put it in opposite orders, each by more than any stated margin, and it's otherwise too close to tell if one is within that margin. Signs are counted likewise. A percentage is null where the mean size is within the margin. Agreement between methods doesn't show that they're right.", "quantities": [{"quantity": "the solution energy from the guest's element, in eV", "methods_and_checks": [{"for": ["TiC", "Ti₂AlC", "Ti₃SiC₂", "V₂AlC", "NbC", "Mo₂C", "hexagonal MoC", "HfC", "TaC", "Ta₂C", "WC", "W₂C"], "about": "Calculated in the DFT code at 0 K, at r²SCAN's structures, which began from a learned potential's search. The other methods are single points. These solution energies haven't been checked against measurements."}, {"for": ["VC"], "about": "The other methods are single points. These solution energies haven't been checked against measurements."}], "members": [{"member": "TiC", "note": "In its lowest form the guest has taken a host atom's site, and pushed that atom out.", "r²SCAN": 6.28, "PBEsol": 5.79, "RPBE": 5.87, "optB86b-vdW": 6.02}, {"member": "Ti₂AlC", "r²SCAN": 0.24, "PBEsol": 0.25, "RPBE": 0.44, "optB86b-vdW": 0.29}, {"member": "Ti₃SiC₂", "note": "In its lowest form the guest has taken a host atom's site, and pushed that atom out.", "r²SCAN": 1.06, "PBEsol": 1.1, "RPBE": 1.14, "optB86b-vdW": 1.26}, {"member": "VC"}, {"member": "V₂AlC", "r²SCAN": 3.13, "PBEsol": 3.02, "RPBE": 3.07, "optB86b-vdW": 2.96}, {"member": "NbC", "note": "In its lowest form the guest has taken a host atom's site, and pushed that atom out. Its own record lists a doubt.", "r²SCAN": 7.56, "PBEsol": 7.2, "RPBE": 7.32, "optB86b-vdW": 7.39}, {"member": "Mo₂C", "r²SCAN": 4.54, "PBEsol": 4.5, "RPBE": 4.63, "optB86b-vdW": 4.44}, {"member": "hexagonal MoC", "r²SCAN": 6.99, "PBEsol": 7.04, "RPBE": 7.15, "optB86b-vdW": 7.08}, {"member": "HfC", "r²SCAN": 6.88, "PBEsol": 6.98, "RPBE": 6.95, "optB86b-vdW": 7.06}, {"member": "TaC", "note": "In its lowest form the guest has taken a host atom's site, and pushed that atom out.", "r²SCAN": 9.0, "PBEsol": 8.68, "RPBE": 8.75, "optB86b-vdW": 8.74}, {"member": "Ta₂C", "note": "In its lowest form the guest has taken a host atom's site, and pushed that atom out.", "r²SCAN": 5.03, "PBEsol": 4.48, "RPBE": 4.89, "optB86b-vdW": 4.57}, {"member": "WC", "r²SCAN": 8.02, "PBEsol": 8.04, "RPBE": 8.16, "optB86b-vdW": 8.11}, {"member": "W₂C", "r²SCAN": 4.72, "PBEsol": 4.55, "RPBE": 4.8, "optB86b-vdW": 4.48}]}, {"quantity": "the migration barrier as an interstitial, along the easiest direction, in eV", "methods_and_checks": [{"for": ["TiC", "Ti₂AlC", "Ti₃SiC₂", "V₂AlC", "NbC", "Mo₂C", "hexagonal MoC", "HfC", "TaC", "Ta₂C", "WC", "W₂C"], "about": "Calculated in the DFT code at 0 K, at r²SCAN's structures, which began from a learned potential's search. The other methods are single points. Interstitials' barriers in compounds haven't been checked against measurements."}, {"for": ["VC"], "about": "The other methods are single points. Interstitials' barriers in compounds haven't been checked against measurements."}], "members": [{"member": "TiC", "note": "In its lowest form the guest has taken a host atom's site, and pushed that atom out.", "r²SCAN": 2.87, "PBEsol": 3.42, "RPBE": 3.1, "optB86b-vdW": 3.16}, {"member": "Ti₂AlC", "r²SCAN": 0.16, "PBEsol": 0.13, "RPBE": 0.09, "optB86b-vdW": 0.11}, {"member": "Ti₃SiC₂", "note": "In its lowest form the guest has taken a host atom's site, and pushed that atom out.", "r²SCAN": 0.24, "PBEsol": 0.22, "RPBE": 0.3, "optB86b-vdW": 0.25}, {"member": "VC"}, {"member": "V₂AlC", "r²SCAN": 0.26, "PBEsol": 0.24, "RPBE": 0.17, "optB86b-vdW": 0.2}, {"member": "NbC", "note": "In its lowest form the guest has taken a host atom's site, and pushed that atom out. Its own record lists a doubt.", "r²SCAN": 2.55, "PBEsol": 3.09, "RPBE": 2.76, "optB86b-vdW": 2.82}, {"member": "Mo₂C", "r²SCAN": 1.36, "PBEsol": 1.37, "RPBE": 1.26, "optB86b-vdW": 1.31}, {"member": "hexagonal MoC", "r²SCAN": 1.5, "PBEsol": 1.21, "RPBE": 1.19, "optB86b-vdW": 1.27}, {"member": "HfC", "r²SCAN": 1.98, "PBEsol": 1.92, "RPBE": 1.81, "optB86b-vdW": 1.85}, {"member": "TaC", "note": "In its lowest form the guest has taken a host atom's site, and pushed that atom out.", "r²SCAN": 2.51, "PBEsol": 2.85, "RPBE": 2.62, "optB86b-vdW": 2.69}, {"member": "Ta₂C", "note": "In its lowest form the guest has taken a host atom's site, and pushed that atom out.", "r²SCAN": 3.48, "PBEsol": 3.66, "RPBE": 3.35, "optB86b-vdW": 3.61}, {"member": "WC", "r²SCAN": 2.31, "PBEsol": 1.89, "RPBE": 1.91, "optB86b-vdW": 1.96}, {"member": "W₂C", "r²SCAN": 1.27, "PBEsol": 1.36, "RPBE": 1.19, "optB86b-vdW": 1.27}]}]}